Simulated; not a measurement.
{"property": "how strain changes a point defect's energies", "host": "polar Hf0.5Zr0.5O2 with its cations ordered", "formula": "HfZrO4", "defect": "Al on a site of Hf paired with a vacancy of O", "symbol": "Al_Hf–v_O", "method": "Plane-wave PAW DFT, in a supercell of 144 sites with one k-point away from Γ, Gaussian smearing of 0.01 eV and no symmetry, at 0 K and without vibrations, dispersion or spin–orbit coupling. Each charge starts from its own lowest site, structure and spin, which a search of many sites, rebonded shapes and random moves had found in r²SCAN and HSE06, without strain and with an older build. HSE06 relaxed the atoms to 0.005 eV/Å without strain, and to 0.01 at each strain of the series. DD-r²SCAN and r²SCAN each moved the atoms again, without strain. Each method has its own lattice and elastic constants, and its cutoff's middle is 510 eV in HSE06, 570 eV in DD-r²SCAN and 570 eV in r²SCAN. DD-r²SCAN is a dielectric-dependent global hybrid on r²SCAN, whose 20.5% of exact exchange is the inverse of r²SCAN's optical permittivity. Each relaxed cell was searched for lower electronic states, with an open shell's net spin held. A strained one starts from the unstrained structure and magnetic order, so another form may come lower under strain. Dipoles come from the stress less the perfect supercell's, averaged over the defect's own symmetry. Charged formation energies have Kumagai and Oba's correction, with r²SCAN's static permittivity and its slope in the strain. Their dipoles take the band edge's own slope, in place of the program's estimated offset.", "known_error": "Against measurements, and as a share of their mean size, HSE06 missed the volumes of 12 dopants in Si, Ge, GaAs and diamond by 20% on average, the pressure shifts of 16 levels in Si, Ge, GaAs and InP by 19%, and the traceless dipoles of 6 defects in Si and diamond by 26%, with every clear sign right. Most of those levels' shifts are largely the band's own. No other host was checked, and so no oxide or nitride.", "definitions": "Strain and stress are positive in tension. The conventional cell's a lies along x and its b in the plane of x and y, and tensors are listed as xx, yy, zz, yz, xz and xy. The elastic dipole is minus the formation energy's slope in the strain, with the atoms' chemical potentials fixed. The relaxation volume is that energy's slope in the pressure, where 1 Å³ is 6.24 meV/GPa. It's the crystal's change of volume at a fixed number of sites. An atom's listed neighbours are only its nearest, and may leave out bonds that are over about a tenth longer. So these volumes and the series leave out the new site that a vacancy's atom may take elsewhere, which its formation volume and enthalpy would include. A charged defect's values depend on where its electrons go, and have the Fermi level tied to the valence band's top unless they name the conduction band. Where a strain splits either edge, dipoles and slopes take its mean, while the series takes the highest valence state and the lowest conduction one. Under biaxial strain the crystal is a film on the named plane with a free face, and under uniaxial stress a bar along the named direction with free sides, both by linear elasticity. The values hold only for the printed form and its copies under the host's symmetry. Any form on an unlike site or along an unlike bond wasn't strained, though it can lie close in energy and have slopes of the other sign.", "notes": ["By the search it can also take the charge -3 and +2, at which it wasn't strained.", "All the methods share a supercell and k-point that needn't have the host's symmetry. Where an unpaired electron has nearly equal orbitals to choose from, that can pick one or turn the dipole."], "host_crystal": {"space_group": "Pc", "a_b_c_Å": {"HSE06": [5.256, 5.046, 5.072], "DD-r²SCAN": [5.242, 5.034, 5.059], "r²SCAN": [5.265, 5.051, 5.078]}, "β_in_HSE06_degrees": 90.2, "volume_per_atom_Å3": {"HSE06": 11.21, "DD-r²SCAN": 11.13, "r²SCAN": 11.25}, "bulk_modulus_GPa": {"HSE06": 215, "DD-r²SCAN": 227, "r²SCAN": 214}, "elastic_constants_in_HSE06_GPa": {"C11": 370, "C12": 141, "C13": 105, "C22": 415, "C23": 132, "C25": 3, "C33": 406, "C35": 3, "C44": 95, "C46": -2, "C55": 88, "C66": 130}, "band_gap_eV": {"HSE06": 5.63, "DD-r²SCAN": 6.36, "r²SCAN": 4.47}, "gap_under_pressure_meV_per_GPa": {"HSE06": 10.9, "DD-r²SCAN": 13.5, "r²SCAN": 13.0}, "dipole_to_add_per_unit_charge_for_the_conduction_band_in_HSE06_eV": [-0.3, 3.6, 4.3, 0.0, 0.6, 0.0]}, "states": [{"charge": 1, "net_spin_μB": 0, "structure_in_HSE06": {"point_group_within_0.1_Å": "1", "in_words": "One Al has 5 O at 1.82 to 1.94 Å, and lies 0.58 Å from a site of Hf, which in the perfect crystal has 7 neighbours at a mean 2.15 Å. A site of O, which in the perfect crystal has 3 neighbours at a mean 2.11 Å, is empty, with 1 Zr at 2.34 Å, 1 Hf at 2.35 Å and 1 Al at 2.54 Å from its middle. The host's other largest moves are O by 0.34 Å and O by 0.33 Å.", "nearest_atoms_Å": ["Al 0.64 -0.95 0.53", "O 1.64 -2.09 1.55", "O -0.90 -1.74 1.28", "O 1.67 0.30 -0.46", "O 0.79 0.22 2.01", "O 1.24 -2.08 -0.93", "O -1.32 2.99 -1.06", "Hf -2.56 2.02 0.28", "Zr -0.01 2.05 -2.51"]}, "Bader_charges_and_volumes_in_HSE06": "Al +2.57 e and 3.9 Å³; the perfect host's Hf +2.78 e and 9.7 Å³; the perfect host's O -1.38 e and 11.9 Å³; the perfect host's Zr +2.74 e and 9.8 Å³", "elastic_dipole_eV": {"HSE06": [1.3, -3.2, 1.0, -0.4, 2.5, -6.0], "DD-r²SCAN": [0.1, -3.5, 0.9, -0.4, 2.8, -6.0], "r²SCAN": [0.7, -2.7, 1.0, -0.5, 2.6, -5.6]}, "relaxation_volume_Å3": {"HSE06": -0.1, "DD-r²SCAN": -0.5, "r²SCAN": -0.1}, "relaxation_volume_with_the_Fermi_level_at_the_conduction_band_Å3": {"HSE06": 1.7, "DD-r²SCAN": 1.7, "r²SCAN": 1.9}, "slopes_of_the_formation_energy": {"meV_per_%_of_biaxial_strain": {"(0 0 1)": {"HSE06": 25, "DD-r²SCAN": 39, "r²SCAN": 26}}, "meV_per_%_of_strain_under_uniaxial_stress": {"[1 0 0]": {"HSE06": -20, "DD-r²SCAN": -11, "r²SCAN": -14}}}}, {"charge": 0, "net_spin_μB": 1, "structure_in_HSE06": {"point_group_within_0.04_Å": "1", "in_words": "One Al has 6 O at 1.90 to 2.13 Å, and lies 0.25 Å from a site of Hf, which in the perfect crystal has 7 neighbours at a mean 2.15 Å. A site of O, which in the perfect crystal has 4 neighbours at a mean 2.19 Å, is empty, with 1 Hf at 2.15 Å, 2 Zr at 2.16 to 2.25 Å and 1 Al at 2.50 Å from its middle. The host's other largest moves are O by 0.46 Å and O by 0.31 Å. The largest moments, in μB, are 0.28 on Hf, 0.26 on Zr and 0.19 on Zr.", "nearest_atoms_Å": ["Al 0.86 0.57 0.69", "O -0.17 1.92 -0.16", "O 1.23 1.42 2.35", "O 1.39 -0.67 -0.69", "O 2.42 1.46 -0.09", "O -0.60 -0.51 1.54", "O 1.99 -0.88 1.79", "Hf -1.96 -1.94 0.56", "Zr -2.27 0.44 -1.99", "Zr 0.41 -1.96 -1.93"]}, "Bader_charges_and_volumes_in_HSE06": "Al +2.59 e and 3.5 Å³", "elastic_dipole_eV": {"HSE06": [-5.5, -9.7, -13.4, 3.9, 3.9, 2.7], "DD-r²SCAN": [-6.4, -10.2, -14.0, 4.2, 3.8, 3.1], "r²SCAN": [-5.7, -9.3, -13.4, 3.9, 3.8, 2.9]}, "relaxation_volume_Å3": {"HSE06": -7.1, "DD-r²SCAN": -7.2, "r²SCAN": -7.1}, "slopes_of_the_formation_energy": {"meV_per_%_of_biaxial_strain": {"(0 0 1)": {"HSE06": 75, "DD-r²SCAN": 82, "r²SCAN": 70}}, "meV_per_%_of_strain_under_uniaxial_stress": {"[1 0 0]": {"HSE06": 5, "DD-r²SCAN": 8, "r²SCAN": 5}}}}, {"charge": -1, "net_spin_μB": 0, "structure_in_HSE06": {"point_group_within_0.1_Å": "1", "in_words": "One Al has 6 O at 1.90 to 2.15 Å, and lies 0.24 Å from a site of Hf, which in the perfect crystal has 7 neighbours at a mean 2.15 Å. A site of O, which in the perfect crystal has 4 neighbours at a mean 2.19 Å, is empty, with 2 Zr at 2.06 to 2.16 Å, 1 Hf at 2.06 Å and 1 Al at 2.49 Å from its middle. The host's other largest moves are O by 0.37 Å.", "nearest_atoms_Å": ["Al 0.86 0.56 0.69", "O -0.16 1.93 -0.15", "O 1.23 1.43 2.34", "O 1.48 -0.70 -0.65", "O 2.42 1.47 -0.10", "O -0.58 -0.49 1.58", "Zr -2.20 0.36 -1.96", "Hf -1.93 -1.88 0.48", "O 1.99 -0.88 1.81", "Zr 0.35 -1.90 -1.88"]}, "Bader_charges_and_volumes_in_HSE06": "Al +2.59 e and 3.5 Å³", "elastic_dipole_eV": {"HSE06": [-6.2, -7.4, -10.4, 4.3, 3.9, 3.3], "DD-r²SCAN": [-6.9, -7.7, -10.7, 4.6, 3.9, 3.6], "r²SCAN": [-6.3, -6.9, -10.3, 4.3, 3.9, 3.4]}, "relaxation_volume_Å3": {"HSE06": -6.0, "DD-r²SCAN": -6.0, "r²SCAN": -5.9}, "relaxation_volume_with_the_Fermi_level_at_the_conduction_band_Å3": {"HSE06": -7.7, "DD-r²SCAN": -8.2, "r²SCAN": -8.0}, "slopes_of_the_formation_energy": {"meV_per_%_of_biaxial_strain": {"(0 0 1)": {"HSE06": 75, "DD-r²SCAN": 81, "r²SCAN": 70}}, "meV_per_%_of_strain_under_uniaxial_stress": {"[1 0 0]": {"HSE06": 23, "DD-r²SCAN": 26, "r²SCAN": 24}}}}], "levels": [{"transition": "(+1/0)", "notes": ["These charges' lowest forms are different centres, on unlike sites, along unlike axes or with their parts exchanged. So this level and its shifts hold only if the defect can move from one to the other."], "above_the_valence_band_eV": {"HSE06": 4.14, "DD-r²SCAN": 4.42, "r²SCAN": 3.23}, "growth_of_its_distance_from_the_valence_band_meV_per_GPa": {"HSE06": -43, "DD-r²SCAN": -42, "r²SCAN": -43}, "growth_of_its_distance_from_the_conduction_band_meV_per_GPa": {"HSE06": 54, "DD-r²SCAN": 56, "r²SCAN": 56}}, {"transition": "(0/-1)", "above_the_valence_band_eV": {"HSE06": 4.32, "DD-r²SCAN": 4.75, "r²SCAN": 3.55}, "growth_of_its_distance_from_the_valence_band_meV_per_GPa": {"HSE06": 7, "DD-r²SCAN": 8, "r²SCAN": 7}, "growth_of_its_distance_from_the_conduction_band_meV_per_GPa": {"HSE06": 4, "DD-r²SCAN": 6, "r²SCAN": 6}}], "agreement_of_the_methods": "Each of the defect's volumes and slopes has 3 methods. Of the 13 that aren't close to zero, they agree on every sign, and their range is a median 14% of the largest size. They agree on the order of the charges' volumes. With r²SCAN in a supercell of 312 sites with its own shape and k-point, the relaxation volume of the charge +1 is -0.2 Å³ against -0.1, which differs by 0% of the host's volume per atom. Its dipole's components change by up to 0.3 eV and its principal values by 0.3, of at most 7.0. With r²SCAN in a supercell of 312 sites with its own shape and k-point, the relaxation volume of the charge 0 is -7.3 Å³ against -7.1, which differs by 1% of the host's volume per atom. Its dipole's components change by up to 0.3 eV and its principal values by 0.3, of at most 16.1. With r²SCAN in a supercell of 312 sites with its own shape and k-point, the relaxation volume of the charge -1 is -6.2 Å³ against -5.9, which differs by 3% of the host's volume per atom. Its dipole's components change by up to 0.6 eV and its principal values by 0.6, of at most 13.6.", "series_in_HSE06": {"hydrostatic_pressure": {"volume_change_%": [-1.5, 0.0, 1.5], "pressure_GPa": [3.38, 0.0, -3.06], "band_gap_eV": [5.668, 5.627, 5.598], "charge_+1": {"change_in_formation_energy_meV": [-17, 0, -16], "the_same_at_the_conduction_band_meV": [25, 0, -45], "mean_distance_from_Al_to_its_5_nearest_O_Å": [1.887, 1.888, 1.889], "mean_distance_from_an_empty_site_of_O_to_its_neighbours_Å": [2.386, 2.411, 2.435]}, "charge_0": {"change_in_formation_energy_meV": [-154, 0, 129], "mean_distance_from_Al_to_its_5_nearest_O_Å": [1.933, 1.937, 1.941], "mean_distance_from_an_empty_site_of_O_to_its_neighbours_Å": [2.253, 2.266, 2.278]}, "charge_-1": {"change_in_formation_energy_meV": [-133, 0, 111], "mean_distance_from_Al_to_its_5_nearest_O_Å": [1.94, 1.944, 1.945], "mean_distance_from_an_empty_site_of_O_to_its_neighbours_Å": [2.181, 2.192, 2.202]}, "(+1/0)_between_different_centres_above_the_valence_band_eV": [4.005, 4.143, 4.289], "(0/-1)_above_the_valence_band_eV": [4.342, 4.321, 4.303]}, "biaxial_strain_on_(0 0 1)": {"strain_%": [-2.0, -1.0, 0.0, 1.0, 2.0], "stress_GPa": [-10.21, -4.89, 0.0, 4.36, 8.01], "volume_change_per_unit_strain": 1.42, "band_gap_eV": [5.648, 5.638, 5.627, 5.625, 5.643], "rise_of_the_valence_top_beyond_its_mean_slope_meV": [0, -1, 0, -4, -19], "charge_+1": {"change_in_formation_energy_meV": [-158, -53, 0, -7, -82], "the_same_at_the_conduction_band_meV": [-136, -42, 0, -9, -66], "mean_distance_from_Al_to_its_5_nearest_O_Å": [1.891, 1.889, 1.888, 1.887, 1.886], "mean_distance_from_an_empty_site_of_O_to_its_neighbours_Å": [2.358, 2.384, 2.411, 2.436, 2.462]}, "charge_0": {"change_in_formation_energy_meV": [-245, -99, 0, 51, 58], "mean_distance_from_Al_to_its_5_nearest_O_Å": [1.934, 1.937, 1.937, 1.937, 1.936], "mean_distance_from_an_empty_site_of_O_to_its_neighbours_Å": [2.242, 2.254, 2.266, 2.276, 2.286]}, "charge_-1": {"change_in_formation_energy_meV": [-253, -102, 0, 51, 51], "mean_distance_from_Al_to_its_5_nearest_O_Å": [1.942, 1.944, 1.944, 1.94, 1.936], "mean_distance_from_an_empty_site_of_O_to_its_neighbours_Å": [2.171, 2.182, 2.192, 2.201, 2.206]}, "(+1/0)_between_different_centres_above_the_valence_band_eV": [4.056, 4.097, 4.143, 4.201, 4.284], "(0/-1)_above_the_valence_band_eV": [4.312, 4.318, 4.321, 4.32, 4.313]}, "uniaxial_stress_along_[1 0 0]": {"strain_%": [-1.0, 0.0, 1.0], "stress_GPa": [-3.24, 0.0, 2.98], "volume_change_per_unit_strain": 0.55, "band_gap_eV": [5.607, 5.627, 5.648], "charge_+1": {"change_in_formation_energy_meV": [8, 0, -34], "the_same_at_the_conduction_band_meV": [-11, 0, -13], "mean_distance_from_Al_to_its_5_nearest_O_Å": [1.89, 1.888, 1.885], "mean_distance_from_an_empty_site_of_O_to_its_neighbours_Å": [2.398, 2.411, 2.422]}, "charge_0": {"change_in_formation_energy_meV": [-15, 0, -6], "mean_distance_from_Al_to_its_5_nearest_O_Å": [1.938, 1.937, 1.936], "mean_distance_from_an_empty_site_of_O_to_its_neighbours_Å": [2.261, 2.266, 2.271]}, "charge_-1": {"change_in_formation_energy_meV": [-34, 0, 14], "mean_distance_from_Al_to_its_5_nearest_O_Å": [1.945, 1.944, 1.941], "mean_distance_from_an_empty_site_of_O_to_its_neighbours_Å": [2.187, 2.192, 2.196]}, "(+1/0)_between_different_centres_above_the_valence_band_eV": [4.12, 4.143, 4.172], "(0/-1)_above_the_valence_band_eV": [4.301, 4.321, 4.34]}}, "run_times": ["HSE06 relaxation and search for lower states of the perfect supercell, in the DFT code (144 atoms): 38 s on one H100.", "HSE06 relaxation and search for lower states, in the DFT code, 3 runs (143 atoms): 36 to 41 s each on one H200.", "HSE06 relaxations and searches for lower states under strain of the perfect supercell, in the DFT code, 2 runs (144 atoms): 71 to 140 s each on one H200.", "HSE06 relaxations and searches for lower states under strain of the perfect supercell, in the DFT code (144 atoms): 72 s on one H100.", "HSE06 relaxations and searches for lower states under strain, in the DFT code, 3 runs (143 atoms): 201 to 292 s each on one H200.", "DD-r²SCAN relaxation and search for lower states of the perfect supercell, in the DFT code (144 atoms): 51 s on one H100.", "DD-r²SCAN relaxation and search for lower states, in the DFT code, 3 runs (143 atoms): 46 to 55 s each on one H200.", "r²SCAN relaxation and search for lower states of the perfect supercell, in the DFT code (144 atoms): 185 s on 8 vCPUs (AMD EPYC).", "r²SCAN relaxation and search for lower states, in the DFT code, 3 runs (143 atoms): 256 to 478 s each on 8 vCPUs (AMD EPYC).", "r²SCAN relaxation and search for lower states of the perfect supercell, in the DFT code (312 atoms): 691 s on 32 vCPUs (AMD EPYC).", "r²SCAN relaxation and search for lower states, in the DFT code, 3 runs (311 atoms): 684 to 1,992 s each on 32 vCPUs (AMD EPYC, Intel Xeon)."]}